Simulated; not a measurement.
{"material": "I4/mmm Sr₄As₂O(001) on Ia-3 Mg₃P₂(110)", "family": "junctions of semiconductors and insulators", "design": {"substrate": "Mg3P2", "film": "Sr4As2O", "fit": 1}, "method": "One abrupt interface between two stoichiometric slabs in vacuum, at 0 K, with the film strained to the substrate. Indices are on the axes of each space group's standard setting. Each crystal was relaxed beforehand in r²SCAN+rVV10 in VASP. The learned potential PET-MAD ranked its faces and endings, and with D3 chose the arrangement, and but for magnetic metals and some other magnets set the film's thinning and inner displacements and each slab's far face, which DFT holds as they are. r²SCAN+rVV10 in our DFT code (PAW, 480 eV, dipole correction) relaxed up to 6 Å on each side of the interface, and the same atoms of each slab alone, for up to three pairs of endings. The values are those of the pair with the highest work of separation less the cost of its two cuts, which is the potential's less what the bare slabs gain in DFT. Band edges are those of the unstrained bulk crystals in HSE06, plus any spin–orbit shift from r²SCAN in VASP, lined up by the atoms' potentials in each slab's middle, and followed to the interface along any field there.", "check_against_measurements": {"summary": "The valence offsets were compared with published measurements on 103 pairs, whatever face was measured, and the conduction offsets on 40, many of them derived from measured gaps. They were 0.91 and 0.93 eV off (root mean square). Half of the valence offsets were within 0.38 eV, but 19 missed by over 1 eV, and the worst by 3.9 eV. Sorted afterwards, those with a face that is said to be made neutral by a partly filled plane, or with a warning of a field, did no better than predicting no change, and those with a gap of over 6 eV were about 1.2 eV off. The work and the dipole are unchecked. About a fifth of the library was added after this comparison: most of its magnets, ordered alloys and semimetals, every crystal of over 24 atoms, and those with Pr, Nd or a noble gas.", "properties": {"valence offset": {"bar": "missed, with a mean error in a change of 0.92 eV, against a bar of 0.35 and 1.76 for predicting no change", "least_change_taken_as_resolved": "0.95 eV"}, "conduction offset": {"bar": "missed, with a mean error in a change of 0.70 eV, against a bar of 0.35 and 1.42 for predicting no change", "least_change_taken_as_resolved": "0.95 eV"}}}, "known_limit": "Our DFT code often warns that a k-mesh, which is shifted off Γ, lacks the crystal's symmetry. For 107 bulk crystals with that warning, the HSE06 gaps were within 0.1 eV of VASP's. Its effect on the slabs is untested.", "warnings": ["Only those faces of Mg₃P₂ that have small cells were tried, so it may have one of lower energy.", "Nothing tests how far the two crystals would react in time, or whether this interface could be grown. Other faces, endings or oxygen contents can give very different values."], "caution": "Some of these results are doubtful; see the notes after them.", "substrate": {"formula": "Mg3P2", "space_group": "Ia-3", "lattice_lengths_A": [11.969, 11.969, 11.969], "face": "(110)", "cells_in_the_ending": 1, "outer_planes_before_relaxing": "Mg₃P₃, Mg₃P at 0.5 Å, Mg₄P₃ at 2.3 Å, Mg₂P at 2.5 Å", "on_the_relaxed_bare_face": "each element's outermost atom lies at a depth of 0.0 Å for P and 0.2 Å for Mg", "hse06_gap_eV": 2.23, "r2scan_rvv10_gap_without_spin_orbit_coupling_eV": 1.91, "spin_orbit_coupling_included": false, "bare_ionisation_energy_eV": 5.44, "bare_electron_affinity_eV": 3.21}, "film": {"formula": "Sr4As2O", "space_group": "I4/mmm", "lattice_lengths_A": [4.839, 4.839, 16.302], "face": "(001)", "cells_in_the_ending": 1, "outer_planes_before_relaxing": "Sr, As at 0.6 Å, Sr₂O at 2.8 Å", "on_the_relaxed_bare_face": "each element's outermost atom lies at a depth of 0.0 Å for Sr, 0.5 Å for As and 2.6 Å for O", "note": "The lattice lengths are the unstrained crystal's, and the bare levels the strained film's.", "hse06_gap_eV": 1.75, "r2scan_rvv10_gap_without_spin_orbit_coupling_eV": 1.52, "spin_orbit_coupling_included": true, "bare_ionisation_energy_eV": 3.6, "bare_electron_affinity_eV": 1.85}, "fit": "9 cells of Sr₄As₂O(001) on 2 of Mg₃P₂(110), with [2-10] along [1-1-1], in 202.6 Å² and 389 atoms; the film is strained by +1.0% and −4.8% in the plane and +1.1% along its normal", "values": {"valence_offset_eV": 0.92, "conduction_offset_eV": 0.43, "work_of_separation_J_per_m2": 0.82, "shortest_distance_across_A": 2.57, "interface_dipole_eV": -0.93, "alignment": "staggered (type II), with the lower conduction edge in Mg₃P₂ and the higher valence edge in Sr₄As₂O"}, "standard_errors": {}, "definitions": {"valence_offset_eV": "The film's valence edge less the substrate's.", "conduction_offset_eV": "The film's conduction edge less the substrate's.", "work_of_separation_J_per_m2": "The energy to part the interface into two relaxed slabs, with the film still strained.", "shortest_distance_across_A": "The shortest distance between an atom of the substrate and one of the film.", "interface_dipole_eV": "How far joining raises the film's levels against the substrate's, from where a common vacuum level puts them."}, "search": ["the learned potential PET-MAD, with D3's dispersion, relaxed 32 placings of 2 pairs of endings, and has a work of separation of 0.93 J/m² for this one", "Mg₃P₂ ends, before relaxing and in one cell of its face, in Mg₃P₃, Mg₃P at 0.5 Å, Mg₄P₃ at 2.3 Å, Mg₂P at 2.5 Å", "Sr₄As₂O ends, before relaxing and in one cell of its face, in Sr, As at 0.6 Å, Sr₂O at 2.8 Å"], "other_endings": ["in the same DFT with Mg₃P₂ ending in Mg₄P₃, Mg₂P at 0.4 Å, Mg₃P₃ at 2.2 Å, Mg₃P at 2.5 Å, which ranks 0.03 J/m² behind: valence offset +0.88 eV, conduction offset +0.40 eV, dipole −1.06 eV and work of separation 0.79 J/m², with a bare ionisation energy of 5.54 eV for Mg₃P₂ and As–Mg nearest across (its joined cell's furthest atom, of Mg, moved 1.90 Å; less sure, for a rearranged joined cell and the start of a reaction or of mixing)"], "bonding": "shortest distance across 2.57 Å (As–Mg, the film's atom first); contacts within 1.17 times their covalent radii and 0.7 Å of both atoms' shortest: As–Mg 3.5 per nm² at 2.57–2.84 Å, Sr–P 4.9 per nm² at 2.90–3.51 Å, Sr–Mg 2.5 per nm² at 3.29–3.77 Å", "structure": {"cell_A": [[10.365, 0.0, 0.0], [3.455, 19.544, 0.0], [0.0, 0.0, 57.6]], "symbols": "P Mg Mg Mg P P Mg Mg Mg P Mg Mg P Mg P P Mg P Mg Mg P Mg Mg Mg P P Mg Mg Mg P Mg Mg P Mg P P Mg P Mg Mg P Mg Mg Mg P P Mg Mg Mg P Mg Mg P Mg P P Mg P Mg Mg P Mg Mg Mg P P Mg Mg Mg P Mg Mg P Mg P P Mg P Mg Mg P Mg Mg Mg P P Mg Mg Mg P Mg Mg P Mg P P Mg P Mg Mg P Mg Mg Mg P P Mg Mg Mg P Mg Mg P Mg P P Mg P Mg Mg P Mg Mg Mg P P Mg Mg Mg P Mg Mg P Mg P P Mg P Mg Mg P Mg Mg Mg P P Mg Mg Mg P Mg Mg P Mg P P Mg P Mg Mg P Mg Mg Mg P P Mg Mg Mg P Mg Mg P Mg P P Mg P Mg Mg P Mg Mg Mg P P Mg Mg Mg P Mg Mg P Mg P P Mg P Mg Mg Sr As Sr Sr O As Sr Sr As Sr Sr O As Sr Sr As Sr Sr O As Sr Sr As Sr Sr O As Sr Sr As Sr Sr O As Sr Sr As Sr Sr O As Sr Sr As Sr Sr O As Sr Sr As Sr Sr O As Sr Sr As Sr Sr O As Sr Sr As Sr Sr O As Sr Sr As Sr Sr O As Sr Sr As Sr Sr O As Sr Sr As Sr Sr O As Sr Sr As Sr Sr O As Sr Sr As Sr Sr O As Sr Sr As Sr Sr O As Sr Sr As Sr Sr O As Sr Sr As Sr Sr O As Sr Sr As Sr Sr O As Sr Sr As Sr Sr O As Sr Sr As Sr Sr O As Sr Sr As Sr Sr O As Sr Sr As Sr Sr O As Sr Sr As Sr Sr O As Sr Sr As Sr Sr O As Sr Sr As Sr Sr O As Sr Sr As Sr Sr O As Sr", "substrate_atoms": 200, "positions_from_the_learned_potential_A": [[1.97, 6.04, 6.88], [6.28, 9.11, 7.26], [5.91, 1.08, 7.17], [4.4, 5.84, 7.26], [4.92, 3.38, 7.14], [8.54, 8.32, 7.06], [7.32, 3.67, 7.62], [2.37, 3.72, 7.53], [9.98, 6.37, 7.41], [8.39, 1.4, 7.3], [9.5, 9.65, 8.9], [2.41, 7.29, 9.01], [5.07, 7.51, 9.02], [9.74, 2.53, 9.19], [8.75, 4.9, 9.23], [8.59, 19.52, 9.28], [7.6, 7.21, 9.21], [1.86, 2.28, 9.48], [4.47, 2.45, 9.52], [7.69, 0.14, 9.52], [8.79, 8.42, 11.19], [7.55, 3.7, 11.24], [4.53, 6.31, 11.21], [9.77, 6.02, 11.33], [1.91, 6.34, 11.38], [8.79, 1.45, 11.38], [2.39, 3.88, 11.47], [11.29, 8.78, 11.53], [0.95, 0.95, 11.54], [5.03, 3.8, 11.57], [4.42, 9.77, 13.21], [7.74, 7.52, 13.27], [8.47, 5.0, 13.29], [4.28, 2.16, 13.43], [5.18, 7.33, 13.49], [1.73, 2.44, 13.49], [9.54, 2.73, 13.54], [1.89, 9.66, 13.69], [2.63, 7.14, 13.71], [5.94, 4.89, 13.76], [8.8, 1.11, 15.4], [2.49, 3.9, 15.46], [9.4, 5.87, 15.47], [1.06, 1.01, 15.52], [8.47, 8.32, 15.6], [5.02, 3.43, 15.6], [10.97, 8.66, 15.69], [5.85, 8.37, 15.74], [6.3, 1.2, 15.74], [1.56, 6.22, 15.8], [6.08, 4.79, 17.44], [9.31, 2.41, 17.5], [1.56, 2.56, 17.52], [2.85, 7.46, 17.66], [5.18, -0.0, 17.72], [8.64, 4.89, 17.72], [4.06, 2.31, 17.77], [5.35, 7.21, 17.92], [7.97, 7.36, 17.94], [11.19, 4.98, 17.99], [5.35, 3.55, 19.63], [10.97, 8.57, 19.7], [1.06, 1.4, 19.7], [6.3, 1.11, 19.75], [8.8, 1.45, 19.83], [1.89, 6.34, 19.83], [5.85, 8.76, 19.92], [7.88, 3.9, 19.97], [4.42, 5.87, 19.97], [8.47, 8.67, 20.03], [1.03, 4.82, 21.6], [4.35, 2.6, 21.72], [5.02, 0.11, 21.72], [7.74, 7.04, 21.85], [1.76, 2.43, 21.9], [5.19, 7.42, 21.95], [2.63, 7.6, 21.93], [8.91, 4.83, 22.0], [9.55, 2.19, 22.11], [5.95, 19.5, 22.18], [1.92, 5.89, 23.86], [5.97, 8.77, 24.04], [5.92, 0.93, 23.89], [4.7, 5.82, 23.8], [5.09, 3.44, 24.08], [8.49, 8.22, 24.09], [7.51, 3.79, 23.77], [2.57, 3.4, 24.05], [9.74, 5.97, 24.16], [8.39, 1.34, 24.19], [9.68, 9.88, 25.38], [2.7, 7.79, 25.1], [5.03, 7.16, 25.97], [9.98, 2.75, 25.33], [8.46, 4.67, 26.0], [1.75, 9.74, 26.1], [7.9, 7.08, 26.38], [1.84, 2.67, 26.29], [2.94, 4.95, 26.54], [6.62, 2.64, 26.36], [8.88, 15.81, 6.88], [13.19, 18.89, 7.26], [2.46, 10.85, 7.17], [11.31, 15.61, 7.26], [11.83, 13.15, 7.14], [5.09, 18.09, 7.06], [3.87, 13.44, 7.62], [9.28, 13.49, 7.53], [6.53, 16.14, 7.41], [4.93, 11.17, 7.3], [6.05, 19.42, 8.9], [9.32, 17.06, 9.01], [11.98, 17.28, 9.02], [6.29, 12.3, 9.19], [5.3, 14.67, 9.23], [12.05, 9.75, 9.28], [4.15, 16.98, 9.21], [8.77, 12.06, 9.48], [11.38, 12.22, 9.52], [4.23, 9.91, 9.52], [5.34, 18.2, 11.19], [4.09, 13.47, 11.24], [11.44, 16.08, 11.21], [6.32, 15.8, 11.33], [8.82, 16.12, 11.38], [5.33, 11.22, 11.38], [9.3, 13.65, 11.47], [7.84, 18.55, 11.53], [7.86, 10.72, 11.54], [11.94, 13.57, 11.57], [11.33, 19.54, 13.21], [4.28, 17.29, 13.27], [5.02, 14.77, 13.29], [11.19, 11.93, 13.43], [12.09, 17.1, 13.49], [8.64, 12.22, 13.49], [6.08, 12.5, 13.54], [8.8, 19.43, 13.69], [9.54, 16.91, 13.71], [12.85, 14.66, 13.76], [5.35, 10.88, 15.4], [9.4, 13.68, 15.46], [5.94, 15.64, 15.47], [7.97, 10.79, 15.52], [5.02, 18.09, 15.6], [11.93, 13.21, 15.6], [7.52, 18.43, 15.69], [12.76, 18.15, 15.74], [2.85, 10.98, 15.74], [8.47, 16.0, 15.8], [2.63, 14.56, 17.44], [5.85, 12.18, 17.5], [8.47, 12.33, 17.52], [9.76, 17.23, 17.66], [1.73, 9.77, 17.72], [5.18, 14.66, 17.72], [10.97, 12.09, 17.77], [12.26, 16.99, 17.92], [4.51, 17.13, 17.94], [7.74, 14.75, 17.99], [12.26, 13.32, 19.63], [7.52, 18.34, 19.7], [7.97, 11.17, 19.7], [2.85, 10.88, 19.75], [5.35, 11.22, 19.83], [8.8, 16.11, 19.83], [12.76, 18.53, 19.92], [4.42, 13.68, 19.97], [11.33, 15.64, 19.97], [5.02, 18.44, 20.03], [7.8, 14.71, 21.73], [11.23, 12.45, 21.81], [11.96, 9.9, 21.84], [4.25, 16.87, 21.95], [8.65, 12.23, 21.95], [12.06, 17.11, 21.96], [9.51, 17.37, 22.02], [5.28, 14.54, 22.17], [6.07, 12.02, 22.27], [9.4, 9.78, 22.17], [8.64, 15.82, 24.0], [12.82, 18.54, 24.08], [2.61, 10.89, 24.01], [11.26, 15.73, 23.98], [11.9, 13.26, 24.37], [5.0, 18.25, 24.13], [4.06, 13.61, 24.22], [9.26, 13.3, 24.2], [6.12, 15.99, 24.28], [5.12, 11.13, 24.6], [2.75, 0.46, 25.43], [9.11, 17.55, 25.98], [11.6, 17.28, 25.89], [6.41, 12.89, 26.45], [4.94, 14.83, 26.21], [5.14, 0.4, 26.17], [12.99, 15.53, 26.73], [8.71, 12.02, 26.23], [11.15, 12.0, 26.69], [4.4, 9.61, 26.67], [7.72, 10.41, 50.72], [10.8, 11.47, 50.18], [8.69, 12.57, 47.95], [9.84, 9.31, 47.96], [7.73, 10.39, 48.1], [10.8, 11.48, 45.66], [3.51, 12.57, 45.05], [10.8, 11.48, 42.53], [7.73, 10.4, 41.92], [9.84, 9.31, 39.67], [8.69, 12.57, 39.67], [10.8, 11.48, 39.67], [7.73, 10.39, 37.42], [10.8, 11.48, 36.81], [7.73, 10.4, 34.29], [10.8, 11.48, 33.67], [8.73, 12.6, 31.53], [9.86, 9.36, 31.49], [7.76, 10.4, 31.56], [10.94, 11.64, 29.32], [3.67, 12.75, 28.67], [9.64, 14.75, 50.72], [12.72, 15.82, 50.18], [10.6, 16.91, 47.95], [11.76, 13.66, 47.96], [9.65, 14.74, 48.1], [12.72, 15.82, 45.66], [5.43, 16.91, 45.05], [12.72, 15.83, 42.53], [9.65, 14.74, 41.92], [11.76, 13.65, 39.67], [10.61, 16.91, 39.67], [12.72, 15.83, 39.67], [9.65, 14.74, 37.42], [12.72, 15.83, 36.81], [9.65, 14.74, 34.29], [12.72, 15.82, 33.67], [10.6, 16.89, 31.37], [11.77, 13.71, 31.5], [9.64, 14.75, 31.79], [12.76, 15.66, 29.3], [5.42, 17.06, 28.16], [3.5, 12.58, 50.72], [6.58, 13.64, 50.18], [4.46, 14.74, 47.95], [5.62, 11.48, 47.96], [3.5, 12.57, 48.1], [6.58, 13.65, 45.66], [9.65, 14.74, 45.05], [6.58, 13.65, 42.53], [3.51, 12.57, 41.92], [5.62, 11.48, 39.67], [4.47, 14.74, 39.67], [6.58, 13.65, 39.67], [3.51, 12.57, 37.42], [6.58, 13.65, 36.81], [3.51, 12.57, 34.29], [6.58, 13.65, 33.67], [4.5, 14.77, 31.51], [5.65, 11.53, 31.53], [3.53, 12.59, 31.66], [6.66, 13.5, 29.29], [9.46, 14.63, 28.26], [11.56, 19.1, 50.72], [0.82, 0.61, 50.18], [9.07, 1.71, 47.95], [3.31, 18.0, 47.96], [11.57, 19.08, 48.1], [0.82, 0.62, 45.66], [3.89, 1.71, 45.05], [0.82, 0.63, 42.53], [11.57, 19.08, 41.92], [3.31, 18.0, 39.67], [9.07, 1.71, 39.67], [0.82, 0.62, 39.67], [11.57, 19.08, 37.42], [0.82, 0.62, 36.81], [11.57, 19.08, 34.29], [0.82, 0.62, 33.67], [9.04, 1.64, 31.33], [3.28, 17.95, 31.4], [11.54, 19.06, 31.74], [0.76, 0.48, 29.23], [3.75, 1.66, 28.49], [5.42, 16.92, 50.72], [8.5, 17.99, 50.18], [6.38, 19.08, 47.95], [7.54, 15.83, 47.96], [5.42, 16.91, 48.1], [8.5, 18.0, 45.66], [11.57, 19.08, 45.05], [8.5, 18.0, 42.53], [5.43, 16.91, 41.92], [7.54, 15.83, 39.67], [6.39, 19.08, 39.67], [8.5, 18.0, 39.67], [5.43, 16.91, 37.42], [8.5, 18.0, 36.81], [5.43, 16.91, 34.29], [8.5, 18.0, 33.67], [6.37, 19.02, 31.41], [7.52, 15.79, 31.43], [5.42, 16.91, 31.78], [8.5, 17.69, 29.1], [11.43, 19.16, 28.04], [10.03, 3.89, 50.72], [2.74, 4.96, 50.18], [10.99, 6.05, 47.95], [1.78, 2.8, 47.96], [10.03, 3.88, 48.1], [2.74, 4.97, 45.66], [5.81, 6.05, 45.05], [2.74, 4.97, 42.53], [10.03, 3.88, 41.92], [1.78, 2.8, 39.67], [10.99, 6.05, 39.67], [2.74, 4.97, 39.67], [10.03, 3.88, 37.42], [2.74, 4.97, 36.81], [10.03, 3.88, 34.29], [2.74, 4.97, 33.67], [10.98, 6.05, 31.36], [1.73, 2.7, 31.42], [10.02, 3.88, 31.21], [2.74, 5.13, 29.17], [5.78, 5.95, 28.65], [3.88, 1.72, 50.72], [6.96, 2.79, 50.18], [4.85, 3.88, 47.95], [6.0, 0.63, 47.96], [3.89, 1.71, 48.1], [6.96, 2.79, 45.66], [10.03, 3.88, 45.05], [6.96, 2.8, 42.53], [3.89, 1.71, 41.92], [6.0, 0.62, 39.67], [4.85, 3.88, 39.67], [6.96, 2.8, 39.67], [3.89, 1.71, 37.42], [6.96, 2.8, 36.81], [3.89, 1.71, 34.29], [6.96, 2.8, 33.67], [4.83, 3.85, 31.42], [5.97, 0.52, 31.36], [3.87, 1.69, 31.41], [6.87, 2.77, 29.11], [10.1, 3.82, 28.48], [1.58, 8.24, 50.72], [4.66, 9.3, 50.18], [2.54, 10.4, 47.95], [3.7, 7.14, 47.96], [1.58, 8.22, 48.1], [4.66, 9.31, 45.66], [7.73, 10.4, 45.05], [4.66, 9.31, 42.53], [1.59, 8.22, 41.92], [3.7, 7.14, 39.67], [2.55, 10.4, 39.67], [4.66, 9.31, 39.67], [1.59, 8.22, 37.42], [4.66, 9.31, 36.81], [1.59, 8.23, 34.29], [4.66, 9.31, 33.67], [2.57, 10.46, 31.47], [3.72, 7.19, 31.45], [1.59, 8.24, 31.33], [4.69, 9.54, 29.24], [7.85, 10.54, 28.69], [5.8, 6.07, 50.72], [8.88, 7.13, 50.18], [6.77, 8.23, 47.95], [7.92, 4.97, 47.96], [5.81, 6.05, 48.1], [8.88, 7.14, 45.66], [1.59, 8.23, 45.05], [8.88, 7.14, 42.53], [5.81, 6.05, 41.92], [7.92, 4.97, 39.67], [6.77, 8.23, 39.67], [8.88, 7.14, 39.67], [5.81, 6.05, 37.42], [8.88, 7.14, 36.81], [5.81, 6.05, 34.29], [8.88, 7.14, 33.67], [6.78, 8.26, 31.38], [7.92, 4.94, 31.39], [5.81, 6.05, 31.27], [8.78, 7.37, 29.02], [1.56, 8.36, 28.69]], "relaxed_positions_A": [[1.97, 6.04, 6.88], [6.28, 9.11, 7.26], [5.91, 1.08, 7.17], [4.4, 5.84, 7.26], [4.92, 3.38, 7.14], [8.54, 8.32, 7.06], [7.32, 3.67, 7.62], [2.37, 3.72, 7.53], [9.98, 6.37, 7.41], [8.39, 1.4, 7.3], [9.5, 9.65, 8.9], [2.41, 7.29, 9.01], [5.07, 7.51, 9.02], [9.74, 2.53, 9.19], [8.75, 4.9, 9.23], [8.59, 19.52, 9.28], [7.6, 7.21, 9.21], [1.86, 2.28, 9.48], [4.47, 2.45, 9.52], [7.69, 0.14, 9.52], [8.79, 8.42, 11.19], [7.55, 3.7, 11.24], [4.53, 6.31, 11.21], [9.77, 6.02, 11.33], [1.91, 6.34, 11.38], [8.79, 1.45, 11.38], [2.39, 3.88, 11.47], [11.29, 8.78, 11.53], [0.95, 0.95, 11.54], [5.03, 3.8, 11.57], [4.42, 9.77, 13.21], [7.74, 7.52, 13.27], [8.47, 5.0, 13.29], [4.28, 2.16, 13.43], [5.18, 7.33, 13.49], [1.73, 2.44, 13.49], [9.54, 2.73, 13.54], [1.89, 9.66, 13.69], [2.63, 7.14, 13.71], [5.94, 4.89, 13.76], [8.8, 1.11, 15.4], [2.49, 3.9, 15.46], [9.4, 5.87, 15.47], [1.06, 1.01, 15.52], [8.47, 8.32, 15.6], [5.02, 3.43, 15.6], [10.97, 8.66, 15.69], [5.85, 8.37, 15.74], [6.3, 1.2, 15.74], [1.56, 6.22, 15.8], [6.08, 4.79, 17.44], [9.31, 2.41, 17.5], [1.56, 2.56, 17.52], [2.85, 7.46, 17.66], [5.18, 0.0, 17.72], [8.64, 4.89, 17.72], [4.06, 2.31, 17.77], [5.35, 7.21, 17.92], [7.97, 7.36, 17.94], [11.19, 4.98, 17.99], [5.35, 3.55, 19.63], [10.97, 8.57, 19.7], [1.06, 1.4, 19.7], [6.3, 1.11, 19.75], [8.8, 1.45, 19.83], [1.89, 6.34, 19.83], [5.85, 8.76, 19.92], [7.88, 3.9, 19.97], [4.42, 5.87, 19.97], [8.47, 8.67, 20.03], [1.03, 4.83, 21.61], [4.35, 2.61, 21.73], [5.02, 0.11, 21.72], [7.74, 7.04, 21.86], [1.76, 2.44, 21.9], [5.19, 7.41, 21.94], [2.63, 7.62, 21.94], [8.91, 4.82, 22.01], [9.56, 2.19, 22.13], [5.95, 19.51, 22.19], [1.94, 5.89, 23.88], [5.96, 8.78, 24.05], [5.9, 0.93, 23.91], [4.7, 5.83, 23.82], [5.09, 3.44, 24.08], [8.49, 8.22, 24.1], [7.52, 3.78, 23.8], [2.56, 3.38, 24.07], [9.75, 5.95, 24.19], [8.39, 1.32, 24.19], [9.66, 9.86, 25.44], [2.71, 7.75, 25.18], [5.05, 7.17, 25.98], [9.95, 2.7, 25.41], [8.46, 4.64, 26.01], [1.75, 9.73, 26.11], [7.88, 7.06, 26.41], [1.83, 2.66, 26.32], [2.94, 4.9, 26.61], [6.61, 2.62, 26.42], [8.88, 15.81, 6.88], [13.19, 18.89, 7.26], [2.46, 10.85, 7.17], [11.31, 15.61, 7.26], [11.83, 13.15, 7.14], [5.09, 18.09, 7.06], [3.87, 13.44, 7.62], [9.28, 13.49, 7.53], [6.53, 16.14, 7.41], [4.93, 11.17, 7.3], [6.05, 19.42, 8.9], [9.32, 17.06, 9.01], [11.98, 17.28, 9.02], [6.29, 12.3, 9.19], [5.3, 14.67, 9.23], [12.05, 9.75, 9.28], [4.15, 16.98, 9.21], [8.77, 12.06, 9.48], [11.38, 12.22, 9.52], [4.23, 9.91, 9.52], [5.34, 18.2, 11.19], [4.09, 13.47, 11.24], [11.44, 16.08, 11.21], [6.32, 15.8, 11.33], [8.82, 16.12, 11.38], [5.33, 11.22, 11.38], [9.3, 13.65, 11.47], [7.84, 18.55, 11.53], [7.86, 10.72, 11.54], [11.94, 13.57, 11.57], [11.33, 19.54, 13.21], [4.28, 17.29, 13.27], [5.02, 14.77, 13.29], [11.19, 11.93, 13.43], [12.09, 17.1, 13.49], [8.64, 12.22, 13.49], [6.08, 12.5, 13.54], [8.8, 19.43, 13.69], [9.54, 16.91, 13.71], [12.85, 14.66, 13.76], [5.35, 10.88, 15.4], [9.4, 13.68, 15.46], [5.94, 15.64, 15.47], [7.97, 10.79, 15.52], [5.02, 18.09, 15.6], [11.93, 13.21, 15.6], [7.52, 18.43, 15.69], [12.76, 18.15, 15.74], [2.85, 10.98, 15.74], [8.47, 16.0, 15.8], [2.63, 14.56, 17.44], [5.85, 12.18, 17.5], [8.47, 12.33, 17.52], [9.76, 17.23, 17.66], [1.73, 9.77, 17.72], [5.18, 14.66, 17.72], [10.97, 12.09, 17.77], [12.26, 16.99, 17.92], [4.51, 17.13, 17.94], [7.74, 14.75, 17.99], [12.26, 13.32, 19.63], [7.52, 18.34, 19.7], [7.97, 11.17, 19.7], [2.85, 10.88, 19.75], [5.35, 11.22, 19.83], [8.8, 16.11, 19.83], [12.76, 18.53, 19.92], [4.42, 13.68, 19.97], [11.33, 15.64, 19.97], [5.02, 18.44, 20.03], [7.78, 14.72, 21.73], [11.22, 12.46, 21.82], [11.95, 9.91, 21.82], [4.24, 16.87, 21.98], [8.64, 12.24, 21.94], [12.06, 17.1, 21.96], [9.51, 17.38, 22.04], [5.27, 14.53, 22.19], [6.07, 12.02, 22.3], [9.39, 9.79, 22.19], [8.64, 15.82, 23.99], [12.8, 18.52, 24.12], [2.6, 10.87, 24.01], [11.27, 15.7, 23.99], [11.88, 13.22, 24.34], [4.99, 18.25, 24.12], [4.04, 13.59, 24.25], [9.23, 13.28, 24.21], [6.12, 15.99, 24.3], [5.11, 11.14, 24.61], [2.7, 0.42, 25.51], [9.09, 17.55, 25.97], [11.56, 17.24, 25.91], [6.44, 12.96, 26.58], [4.92, 14.84, 26.22], [5.11, 0.4, 26.19], [13.03, 15.6, 26.82], [8.7, 12.01, 26.26], [11.15, 11.99, 26.71], [4.41, 9.63, 26.71], [7.73, 10.41, 50.79], [10.81, 11.48, 50.24], [8.69, 12.57, 48.02], [9.85, 9.32, 48.02], [7.73, 10.4, 48.17], [10.81, 11.48, 45.73], [3.51, 12.57, 45.12], [10.81, 11.49, 42.59], [7.74, 10.4, 41.98], [9.85, 9.32, 39.73], [8.7, 12.57, 39.74], [10.81, 11.49, 39.73], [7.74, 10.4, 37.49], [10.81, 11.49, 36.87], [7.74, 10.4, 34.35], [10.81, 11.49, 33.74], [8.74, 12.62, 31.58], [9.87, 9.37, 31.54], [7.77, 10.41, 31.54], [10.94, 11.64, 29.37], [3.65, 12.74, 28.81], [9.65, 14.76, 50.79], [12.73, 15.82, 50.24], [10.61, 16.92, 48.02], [11.77, 13.66, 48.02], [9.65, 14.74, 48.17], [12.73, 15.83, 45.73], [5.43, 16.92, 45.12], [12.73, 15.83, 42.59], [9.66, 14.74, 41.98], [11.77, 13.66, 39.73], [10.62, 16.92, 39.74], [12.73, 15.83, 39.73], [9.66, 14.74, 37.49], [12.73, 15.83, 36.87], [9.66, 14.75, 34.35], [12.73, 15.83, 33.74], [10.61, 16.9, 31.47], [11.78, 13.71, 31.59], [9.66, 14.76, 31.85], [12.76, 15.68, 29.38], [5.49, 16.91, 28.36], [3.51, 12.58, 50.79], [6.59, 13.65, 50.24], [4.47, 14.74, 48.02], [5.62, 11.49, 48.02], [3.51, 12.57, 48.17], [6.59, 13.66, 45.73], [9.66, 14.74, 45.12], [6.59, 13.66, 42.59], [3.52, 12.57, 41.98], [5.63, 11.49, 39.73], [4.47, 14.74, 39.74], [6.58, 13.66, 39.73], [3.51, 12.57, 37.49], [6.58, 13.66, 36.87], [3.51, 12.57, 34.35], [6.59, 13.66, 33.74], [4.5, 14.77, 31.6], [5.67, 11.53, 31.59], [3.55, 12.6, 31.6], [6.67, 13.57, 29.34], [9.57, 14.68, 28.37], [11.57, 19.1, 50.79], [0.83, 0.62, 50.24], [9.08, 1.71, 48.02], [3.32, 18.0, 48.02], [11.57, 19.09, 48.17], [0.83, 0.63, 45.73], [3.9, 1.72, 45.12], [0.83, 0.63, 42.59], [11.58, 19.09, 41.98], [3.32, 18.0, 39.73], [9.08, 1.71, 39.74], [0.83, 0.63, 39.73], [11.58, 19.09, 37.49], [0.83, 0.63, 36.87], [11.58, 19.09, 34.35], [0.83, 0.63, 33.74], [9.05, 1.64, 31.35], [3.29, 17.96, 31.47], [11.55, 19.07, 31.81], [0.76, 0.46, 29.27], [3.75, 1.61, 28.57], [5.43, 16.93, 50.79], [8.51, 17.99, 50.24], [6.39, 19.09, 48.02], [7.54, 15.83, 48.02], [5.43, 16.91, 48.17], [8.51, 18.0, 45.73], [11.58, 19.09, 45.12], [8.5, 18.0, 42.59], [5.44, 16.92, 41.98], [7.54, 15.83, 39.73], [6.39, 19.09, 39.74], [8.5, 18.0, 39.73], [5.43, 16.91, 37.49], [8.5, 18.0, 36.87], [5.43, 16.92, 34.35], [8.51, 18.0, 33.74], [6.37, 19.03, 31.46], [7.54, 15.8, 31.51], [5.43, 16.91, 31.81], [8.53, 17.7, 29.18], [11.43, 19.09, 28.13], [10.03, 3.9, 50.79], [2.75, 4.96, 50.24], [11.0, 6.06, 48.02], [1.78, 2.8, 48.02], [10.04, 3.88, 48.17], [2.75, 4.97, 45.73], [5.82, 6.06, 45.12], [2.75, 4.97, 42.59], [10.04, 3.89, 41.98], [1.79, 2.8, 39.73], [11.0, 6.06, 39.74], [2.75, 4.97, 39.73], [10.04, 3.88, 37.49], [2.75, 4.97, 36.87], [10.04, 3.89, 34.35], [2.75, 4.97, 33.74], [10.99, 6.05, 31.42], [1.73, 2.7, 31.47], [10.02, 3.89, 31.22], [2.73, 5.14, 29.21], [5.77, 5.99, 28.71], [3.89, 1.73, 50.79], [6.97, 2.79, 50.24], [4.85, 3.89, 48.02], [6.01, 0.63, 48.02], [3.9, 1.71, 48.17], [6.97, 2.8, 45.73], [10.04, 3.89, 45.12], [6.97, 2.8, 42.59], [3.9, 1.71, 41.98], [6.01, 0.63, 39.73], [4.86, 3.89, 39.74], [6.97, 2.8, 39.73], [3.9, 1.71, 37.49], [6.97, 2.8, 36.87], [3.9, 1.72, 34.35], [6.97, 2.8, 33.74], [4.82, 3.85, 31.45], [5.98, 0.53, 31.43], [3.87, 1.69, 31.37], [6.87, 2.77, 29.14], [10.09, 3.86, 28.54], [1.59, 8.24, 50.79], [4.67, 9.31, 50.24], [2.55, 10.4, 48.02], [3.7, 7.15, 48.02], [1.59, 8.23, 48.17], [4.67, 9.31, 45.73], [7.74, 10.4, 45.12], [4.67, 9.32, 42.59], [1.6, 8.23, 41.98], [3.71, 7.14, 39.73], [2.55, 10.4, 39.74], [4.67, 9.32, 39.73], [1.6, 8.23, 37.49], [4.67, 9.32, 36.87], [1.59, 8.23, 34.35], [4.67, 9.31, 33.74], [2.58, 10.45, 31.53], [3.72, 7.19, 31.51], [1.59, 8.24, 31.35], [4.69, 9.52, 29.29], [7.85, 10.55, 28.76], [5.81, 6.07, 50.79], [8.89, 7.13, 50.24], [6.77, 8.23, 48.02], [7.93, 4.97, 48.02], [5.82, 6.06, 48.17], [8.89, 7.14, 45.73], [1.59, 8.23, 45.12], [8.89, 7.14, 42.59], [5.82, 6.06, 41.98], [7.93, 4.97, 39.73], [6.78, 8.23, 39.74], [8.89, 7.14, 39.73], [5.82, 6.06, 37.49], [8.89, 7.14, 36.87], [5.82, 6.06, 34.35], [8.89, 7.14, 33.74], [6.79, 8.25, 31.43], [7.91, 4.92, 31.45], [5.81, 6.06, 31.29], [8.79, 7.37, 29.04], [1.56, 8.37, 28.74]], "largest_force_eV_per_A": 0.054}, "notes_on_the_results": {"warnings": ["The joined cell has rearranged, moving an atom of Mg in Mg₃P₂ by 2.9 Å, and another search could end elsewhere."]}, "run_times": ["structure search with the learned potential PET-MAD and D3 (389 atoms): 868 s on 16 vCPUs (AMD EPYC).", "r²SCAN+rVV10 potentials and edges of a bulk crystal in our DFT code, 2 runs (7 to 40 atoms): 9 to 16 s each on 16 vCPUs (Intel Xeon).", "HSE06 band edges of a bulk crystal in our DFT code, 2 runs (7 to 40 atoms): 8 to 53 s each on 16 vCPUs (AMD EPYC, Intel Xeon).", "r²SCAN+rVV10 relaxation of a slab in our DFT code, 2 runs (389 atoms): 1,246 to 1,777 s each on 60 vCPUs (Intel Xeon).", "r²SCAN+rVV10 single point of a slab in our DFT code, 2 runs (389 atoms): 575 to 859 s each on 60 vCPUs (Intel Xeon).", "r²SCAN+rVV10 relaxation of a slab in our DFT code, 3 runs (189 to 200 atoms): 390 to 593 s each on 16 vCPUs (Intel Xeon).", "r²SCAN+rVV10 single point of a slab in our DFT code, 3 runs (189 to 200 atoms): 238 to 287 s each on 16 vCPUs (Intel Xeon)."]}